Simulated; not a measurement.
{"property": "cleavage", "host": "C", "host_structure": "diamond-cubic", "plane": "(3 1 0)", "series": ["The cleavage of diamond-cubic C", "The cleavage of diamond-cubic crystals on (3 1 0)"], "definition": "The work of separation is the energy to part the crystal at a cut, per unit area, and so is the sum of the two new faces' energies. The rigid one moves the two sides apart with no atom relaxed, and the traction is its slope with the opening. The cut is the one with the lowest relaxed work that was found in the plane's own cell, and the lowest work also counts any wider cell that was searched. Griffith's toughness is the stress intensity at which a sharp mode-I crack on this plane releases the lowest work, by anisotropic elasticity in plane strain. It is given as a range over the directions of the crack's front. It leaves out lattice trapping and plastic flow, so a ductile metal's real toughness is far higher. The z axis is the plane's normal, so a slab's upper face is (3 1 0).", "method": "r²SCAN in VASP 6.6.1 (a patched build), on 64 atoms that are 18.0 Å thick, in a cell of 3.56 × 5.63 Å, with about 12.5 Å of vacuum once they're apart. The learned potential PET-MAD ranked 2 cuts of the plane's own cell, and searched the lowest for other forms, in 34 relaxations from shakes and bursts of heat. No wider cell was searched. r²SCAN then relaxed the starts that are listed, and every value and structure here is DFT's. No atom was added or removed, and a reconstruction of a longer period would be missed. Proposed forms in which a layer peels off, or a whole dense plane of a clean face slides onto other sites, were left out, since in a metastable crystal they begin another phase. The slab's middle, with 18 of its atoms, was held as in the crystal. The rest was relaxed on 24 k-points, and the energy is on 64 k-points, with Gaussian smearing of 0.1 eV and, where its faces differ, a dipole correction. A relaxation had that only if the slab has a gap and its two vacuum levels differ by over 1 eV. The closed cell has the same points in the plane, and its cut was opened by lengthening its third vector, with fewer points along that as it opens. All values are from plane waves to 600 eV and the PAW dataset C_GW_new. Stresses were corrected for the basis's Pulay stress. Moments, parallel on each face, were tried on the atoms that lose bonds, in the rigid cut and in any low slab with a gap under 0.6 eV. A magnetic state is given if it's over 4 meV lower, so where moments are just setting in, a traction can be too high by a few per cent of the peak. PBEsol and r²SCAN+rVV10 repeated the key energies, and the traction at r²SCAN's peak, as single points on its structures, strained to their own lattices, but for r²SCAN+rVV10, which is on r²SCAN's. HSE06 repeated the relaxed work on the unstrained structures and 12 k-points, with r²SCAN's change to the finer mesh added. The other functionals had the starting moments of r²SCAN's magnetic states, and tried no others. Bader's charges are from critic2. Neighbours are listed out to 1.88 Å, or to 1.22 times the nearest one's distance if that is more, and gaps are those on the k-mesh. There is no spin–orbit coupling, zero-point motion or temperature.", "known_errors": "On the cases calculated so far, the main method missed its check against published measurements, most of them taken from abstracts or at second hand: Griffith's toughness was off by 31% (0.18 MPa√m) at the median of 37 measured planes of brittle crystals, and too low in 25, and the order was right in 92% of the pairs whose measurements differ by over 30%. The plane of lowest toughness was one that is seen to cleave most readily in 36 of 47 crystals. In a sample of planes, a finer k-mesh or a thicker slab moved the work by under 1%, but by 3% where a face reconstructs deeply. Single points in a second code, our DFT code, on the same structures gave most works within 2%, and all within about 4%. With dispersion a slab still attracts its images: twice the vacuum raised such functionals' works by up to 0.013 J/m², which is 3% of a layered crystal's. A harder search of the wider cells was then added wherever a wider form competes, except in metallic elements, but such a plane may have a still lower one. The traction is that of the cut of the lowest rigid work, and on the learned potential another cut's peak is over 10% lower in 4% of planes.", "doubts": ["Some of these results are doubtful; see the notes after them."], "rigid_work_of_separation_J_per_m2": {"r2SCAN": 17.0, "PBEsol": 16.87, "r2SCAN+rVV10": 17.7}, "relaxed_work_of_separation_J_per_m2": {"r2SCAN": 11.98, "PBEsol": 11.82, "r2SCAN+rVV10": 12.73, "HSE06": 12.41}, "agreement_on_the_lowest_work": "The methods span 0.91 J/m², or 7% of their mean size.", "peak_traction_GPa": {"r2SCAN": 191.4, "PBEsol": 186.1, "r2SCAN+rVV10": 192.3}, "agreement_on_the_traction": "The methods span 6.2 GPa, or 3% of their mean size.", "opening_at_the_peak_r2SCAN_ang": 0.6, "Griffith_toughness_r2SCAN_MPa_sqrt_m": [3.72, 3.76], "stiffness_along_the_normal_r2SCAN_GPa": 1150, "cut": {"bonds_broken_in_the_cell": "6 C–C of 1.54 Å", "outermost_atoms": "1 C on both faces", "shape": "it shares one atomic plane's atoms between the sides", "bonds_broken_per_nm2": 30.0, "rigid_work_per_broken_bond_r2SCAN_eV": 3.54}, "perfect_crystal_r2SCAN": {"space_group": "Fd-3m (227)", "conventional_cell_to_which_the_indices_refer": {"a_ang": 3.558}, "gap_eV": 4.36, "atoms": [{"element": "C", "neighbours_ang": "4 C at 1.541", "bader_charge_e": 0.0}]}, "starts_on_the_coarser_mesh_r2SCAN": [{"start": "the rigid cut", "work_J_per_m2": 11.98, "ended": "as the one given"}, {"start": "a shake of the best", "work_J_per_m2": 11.98}], "relaxed_slab_r2SCAN": {"slab_gap_eV": 0.58, "ionisation_energy_of_the_highest_filled_level_which_may_be_a_surface_state_eV": 5.44, "outermost_atoms_of_either_face": [{"element": "C", "depth_ang": 0.0, "moved_outwards_ang": -0.35, "moved_sideways_ang": 0.49, "neighbours_ang": "1 C at 1.411, 1 C at 1.441, 1 C at 1.513", "bader_charge_e": 0.0}, {"element": "C", "depth_ang": 0.28, "moved_outwards_ang": -0.07, "moved_sideways_ang": 0.58, "neighbours_ang": "1 C at 1.411, 2 C at 1.523", "bader_charge_e": -0.04}, {"element": "C", "depth_ang": 0.33, "moved_outwards_ang": -0.12, "moved_sideways_ang": 0.11, "neighbours_ang": "1 C at 1.410, 1 C at 1.441, 1 C at 1.500", "bader_charge_e": -0.08}, {"element": "C", "depth_ang": 0.75, "moved_outwards_ang": 0.03, "moved_sideways_ang": 0.02, "neighbours_ang": "2 C at 1.517, 1 C at 1.525, 1 C at 1.572", "bader_charge_e": 0.02}, {"element": "C", "depth_ang": 0.82, "moved_outwards_ang": -0.04, "moved_sideways_ang": 0.17, "neighbours_ang": "1 C at 1.410, 1 C at 1.498, 1 C at 1.509", "bader_charge_e": 0.0}], "structure": {"cell_ang": [[3.558, 0.0, 0.0], [0.0, 5.626, 0.0], [0.0, 0.0, 30.5]], "atoms_ang": ["C 2.166 1.991 6.597", "C -0.941 0.664 6.930", "C 3.162 2.950 6.880", "C 0.882 2.271 7.347", "C 5.455 5.180 7.417", "C 2.636 3.956 7.897", "C 7.240 6.698 7.905", "C 4.464 5.592 8.461", "C 8.836 8.488 8.538", "C 6.232 7.322 9.067", "C 10.686 10.111 9.032", "C 7.988 9.009 9.648", "C 12.472 11.812 9.619", "C 9.791 10.688 10.172", "C 14.228 13.503 10.196", "C 11.565 12.375 10.745", "C 16.011 15.196 10.756", "C 13.340 14.066 11.319", "C 17.797 16.875 11.306", "C 15.126 15.756 11.878", "C 19.570 18.566 11.876", "C 16.903 17.441 12.435", "C 21.351 20.255 12.440", "C 18.682 19.130 13.002", "C 23.130 21.943 13.002", "C 20.461 20.818 13.564", "C 24.909 23.631 13.564", "C 22.240 22.506 14.127", "C 26.688 25.319 14.127", "C 24.019 24.193 14.690", "C 28.467 27.007 14.690", "C 25.799 25.881 15.252", "C 30.247 28.695 15.252", "C 27.578 27.569 15.815", "C 32.026 30.382 15.815", "C 29.357 29.257 16.377", "C 33.805 32.070 16.377", "C 31.136 30.945 16.940", "C 35.584 33.758 16.940", "C 32.916 32.633 17.503", "C 37.364 35.446 17.503", "C 34.695 34.320 18.065", "C 39.142 37.135 18.069", "C 36.475 36.010 18.629", "C 40.920 38.819 18.627", "C 38.249 37.700 19.199", "C 42.706 40.510 19.186", "C 40.034 39.380 19.749", "C 44.480 42.201 19.759", "C 41.818 41.073 20.308", "C 46.254 43.888 20.332", "C 43.573 42.763 20.886", "C 48.057 45.567 20.856", "C 45.359 44.465 21.472", "C 49.813 47.254 21.437", "C 47.209 46.088 21.966", "C 51.582 48.984 22.043", "C 48.806 47.878 22.600", "C 53.409 50.620 22.607", "C 50.590 49.396 23.088", "C 55.164 52.305 23.157", "C 52.883 51.626 23.625", "C 56.987 53.912 23.574", "C 53.879 52.585 23.908"]}}, "notes_on_the_results": {"doubts": ["From either of two starts, a single point for PBEsol's value kept under half the moments of the state that it repeats, so it may be another magnetic state's."]}, "run_times": ["r²SCAN relaxation of the crystal, in VASP (2 atoms): 60 s on 16 vCPUs (AMD EPYC).", "a search of cuts and their faces on the learned potential PET-MAD (64 atoms): 241 s on 16 vCPUs (Intel Xeon).", "r²SCAN relaxation of a slab, in VASP (64 atoms): 6,005 s on 32 vCPUs (AMD EPYC).", "r²SCAN trial of moments, in VASP (64 atoms): 800 s on 32 vCPUs (Intel Xeon).", "r²SCAN relaxation of a slab, from a shake, in VASP (64 atoms): 2,691 s on 32 vCPUs (AMD EPYC).", "r²SCAN single point of the closed cell, in VASP, 2 runs (64 atoms): 47 to 265 s each on 32 vCPUs (Intel Xeon).", "r²SCAN single point of a slab, in VASP, 3 runs (64 atoms): 514 to 2,550 s each on 32 vCPUs (AMD EPYC, Intel Xeon).", "r²SCAN single point of a partly opened cut, in VASP, 11 runs (64 atoms): 575 to 16,967 s each on 32 vCPUs (AMD EPYC, Intel Xeon).", "PBEsol relaxation of the crystal, in VASP (2 atoms): 18 s on 16 vCPUs (AMD EPYC).", "PBEsol single point of the closed cell, in VASP (64 atoms): 290 s on 32 vCPUs (AMD EPYC).", "PBEsol single point of a slab, in VASP, 3 runs (64 atoms): 580 to 2,365 s each on 32 vCPUs (AMD EPYC).", "PBEsol single point of a partly opened cut, in VASP (64 atoms): 403 s on 32 vCPUs (Intel Xeon).", "r²SCAN+rVV10 single point of the closed cell, in VASP (64 atoms): 239 s on 32 vCPUs (Intel Xeon).", "r²SCAN+rVV10 single point of a slab, in VASP, 2 runs (64 atoms): 935 to 1,883 s each on 32 vCPUs (AMD EPYC, Intel Xeon).", "r²SCAN+rVV10 single point of a partly opened cut, in VASP (64 atoms): 1,023 s on 32 vCPUs (AMD EPYC).", "HSE06 single point of the closed cell, in VASP (64 atoms): 2,284 s on 32 vCPUs (AMD EPYC).", "HSE06 single point of a slab, in VASP (64 atoms): 4,845 s on 32 vCPUs (AMD EPYC).", "r²SCAN phonons and stiffness of the unstrained crystal, in VASP (32 atoms): 606 s on 32 vCPUs (AMD EPYC)."]}